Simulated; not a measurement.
{"reaction": "Ir(OH)F5 + H2O → Ir(OH)2F4 + HF", "what": "Protolysis in the gas: the OH of H2O takes the place of F on Ir, and that leaves with its H.", "about": "One reaction of two uncharged molecules in the gas. The first is a precursor for atomic layer or chemical vapour deposition, a fragment of one or the product of its earlier exchanges, and the other a co-reactant, etchant, by-product or radical that it may meet. Such reactions run where doses overlap, and are only analogues of those on a surface. The reaction was listed by rule, so the same pair may react faster in another way, and its molecules may never have been made. Each is taken as a monomer, though some, such as BH3 and many of Al's, dimerise. Formulas show which atoms are joined, and no multiple bonds.", "method": {"program": "PySCF 2.15.1, in Gaussian basis sets with density fitting. Elements beyond Kr have scalar-relativistic core potentials, and lighter ones no relativity.", "search": "The learned potential OrbMol-v2 searched each molecule's shapes, conformers and spins. It sought the path from random guesses with the bonds half made, and by drawing the free molecules together, and followed each saddle down on both sides. Isomers of one complex are taken to interconvert freely.", "structures": "The lowest few forms of each molecule and the lowest path's saddles were relaxed in ωB97X-D3(BJ), in def2-TZVP with def2-SVP on C and H. So were that path's intermediates, and the reactants' complex and the deepest one where the potential binds them by over 34 kJ/mol, in one whole spin. That functional also gave the harmonic vibrations (by finite differences), the dipoles, the Mayer bond orders and the Hirshfeld charges, whose free atoms are spherical, spin-restricted Hartree–Fock ones.", "energies": "Single points on those structures in def2-TZVPD, with no counterpoise correction. ωB97M-V is the main method, and each molecule has the spin that is lowest in it. Open shells are unrestricted, and so is a singlet saddle, pair's complex or molecule with a partly filled d shell, where ωB97X-D3(BJ) finds that lower. Those states were tested for stability only in that functional, from which the others start. The d⁰ molecules of Cr, Ru and Os were tested too, unless a doubt says otherwise, but are taken as open shells only where all four functionals prefer that by 8 kJ/mol or more, since exact exchange favours it. Other singlet molecules are restricted and untested. r²SCAN has no exact exchange, and usually puts barriers too low. Spin–orbit coupling is left out, but for the levels of free O, OH and halogen atoms, which are from separate first-order PBE0 runs in our DFT code.", "CCSD(T)": "On restricted Hartree–Fock orbitals with a frozen core, in def2-TZVPP, plus MP2's change on going to def2-QZVPP. It isn't extrapolated to a complete basis. Transition metals' outer s and p shells, and the d shells of Ga to Br and In to I, are correlated in these valence bases with no counterpoise correction, which overbinds their saddles and complexes (by up to 26 kJ/mol, or 39%, in a few tests in MP2).", "thermal_terms": "Ideal gases at 1 bar, of rigid rotors with unscaled harmonic vibrations, each in one conformer. The entropy of modes under about 100 cm⁻¹ is damped by Grimme's formula. All the methods share these terms.", "rates": "Transition-state theory from the free reactants over each saddle, with Eckart's tunnelling. That is in series with their meeting, as hard spheres 5 Å across, and with the products' parting, by detailed balance with such a meeting (or for a single product, with its falling apart at kT/h). They're forward rates, in the limit of high pressure, with any complex in a steady state. An error of 10 kJ/mol changes one eightfold at 300 °C. The shared entropies' error can be tenfold too, and isn't in the spread."}, "known_errors": ["Against measurements on small molecules, ωB97M-V missed three of our five marks. Its reaction enthalpies are off by 7 kJ/mol on average (8%) in 27 cases with no transition metal, which passed, and by 20 (24%) in 14 with one, which missed. Its 16 rates of abstraction are off threefold on average, which passed. Its 12 other rates are off twentyfold, and their changes between like cases by 106%, which missed. The worst are its only two of transition metals: Ti(NMe2)4 with NH3 is ten million times too slow, for no known reason, and Fe(CO)4 with H2, which changes spin, 20,000 times too fast. Its 20 activation energies are off by 7 kJ/mol (42%), which missed. In that order CCSD(T), which lacks that Ti case, is off by 6%, 16%, elevenfold, eightfold and 21%. Four more cases have no calculated rate. Nearly all the rates are of silanes and germanes, and none is of Mo, W, Ru, Rh or Ir, nor of an exchange between centres, a silylation, an addition to an oxo or a transfer of O.", "In 47 random cases with a rate, most of them small, a separate search from other random starts gave one over ten times higher in 1 (2%), by 300,000 times, and over ten times lower in 2.", "DFT refines only the potential's lowest saddle for a stage, unless that fails. "], "molecules": {"Ir(OH)F5": {"spin": "quartet", "reacting_bonds": ["Ir–F 1.83 Å, order 0.96"], "charges_e": ["Ir +0.84"], "dipole_D": 2.8, "symmetry_number": 1}, "H2O": {"spin": "singlet", "reacting_bonds": ["H–O 0.96 Å, order 1.00"], "dipole_D": 2.05, "symmetry_number": 2}, "Ir(OH)2F4": {"spin": "quartet", "reacting_bonds": ["Ir–O 1.85 Å, order 1.16"], "charges_e": ["Ir +0.80"], "dipole_D": 3.01, "symmetry_number": 1}, "HF": {"spin": "singlet", "reacting_bonds": ["H–F 0.93 Å, order 0.97"], "dipole_D": 1.9, "symmetry_number": 1}}, "reaction_enthalpy_at_298_K_kJ_mol": {"ωB97M-V": -19.7, "PW6B95-D3(BJ)": -21.7, "PBE0-D3(BJ)": -21.4, "r²SCAN-D4": -13.8, "CCSD(T)": -27.0, "range": "13.2 kJ/mol, 64% of their mean size", "signs": "agree"}, "of_which_zero_point_kJ_mol": -0.3, "reaction_entropy_at_298_K_J_mol_K": -6.8, "ωB97M-V_reaction_free_energy_at_1_bar_kJ_mol": {"100 °C": -17.2, "200 °C": -16.7, "300 °C": -16.3, "400 °C": -16.0}, "paths": [{"whole_spin": "quartet", "tries": 336, "path": "The lowest found. A lower one may exist.", "stages": [{"saddle_between": "the reactants' complex and the products' complex, by descents in DFT", "imaginary_mode_cm-1": "136i", "enthalpy_over_the_free_reactants_at_298_K_kJ_mol": {"ωB97M-V": 139.6, "PW6B95-D3(BJ)": 152.2, "PBE0-D3(BJ)": 166.0, "r²SCAN-D4": 177.0, "CCSD(T)": 168.6, "range": "37.4 kJ/mol, 23% of their mean size", "signs": "agree"}, "of_which_zero_point_kJ_mol": 5.4, "entropy_at_298_K_J_mol_K": -138.1, "charge_on_the_first_reactants_atoms_e": -0.16, "spin_on_them": 2.93, "structure_Å": "Ir 0.00 0.00 0.00; F -0.37 -1.62 0.90; F -1.23 -0.37 -1.37; F 1.96 -0.48 0.23; F 0.55 1.57 -0.89; F -1.44 0.82 0.78; O 1.01 0.55 1.68; H 1.03 -0.26 2.23; O 1.04 -1.08 -1.91; H 1.89 -0.66 -2.10; H 0.43 -0.84 -2.63"}], "lowest_complexes_found": [{"what": "the reactants' complex", "enthalpy_over_the_free_reactants_at_298_K_kJ_mol": {"ωB97M-V": -52.1, "PW6B95-D3(BJ)": -51.4, "PBE0-D3(BJ)": -54.5, "r²SCAN-D4": -56.2, "range": "4.8 kJ/mol, 9% of their mean size", "signs": "agree"}, "entropy_at_298_K_J_mol_K": -132.7, "other_bonds_between_the_two": ["H–O 1.56 Å, order 0.19"], "charge_on_the_first_reactants_atoms_e": -0.17, "spin_on_them": 2.99}]}], "rates": {"°C": [100, 200, 300, 400], "log10_rate_constant_cm3_per_molecule_and_s": {"ωB97M-V": [-33.2, -28.9, -26.0, -24.0], "PW6B95-D3(BJ)": [-35.0, -30.3, -27.2, -25.0], "PBE0-D3(BJ)": [-36.9, -31.8, -28.5, -26.1], "r²SCAN-D4": [-38.4, -33.0, -29.5, -26.9], "CCSD(T)": [-37.2, -32.1, -28.7, -26.3], "range": [5.2, 4.1, 3.5, 2.9]}, "ωB97M-V_log10_chance_per_collision": [-23.9, -19.7, -16.9, -14.9], "ωB97M-V_limited_at_300_°C_by": "a saddle", "ωB97M-V_tunnelling_factor_at_the_highest_saddle": [1.0, 1.0, 1.0, 1.0]}, "doubts": ["An open 5d shell has strong spin–orbit coupling, which is left out, and can move these energies by tens of kJ/mol."], "run_times": ["search over shapes, conformers and spins, with the learned potential OrbMol-v2, 4 runs (2 to 9 atoms): 12 to 62 s each on 4 vCPUs (AMD EPYC, Intel Xeon).", "ωB97X-D3(BJ) relaxations and vibrations, and single points in four functionals, in PySCF, 2 runs (8 to 9 atoms): 4,797 to 6,221 s each on 16 vCPUs (AMD EPYC).", "ωB97X-D3(BJ) relaxations and vibrations, and single points in four functionals, in PySCF, 2 runs (2 to 3 atoms): 10 to 18 s each on 4 vCPUs (AMD EPYC).", "search for a reaction's path, with the learned potential OrbMol-v2, 2 runs (11 atoms): 232 to 505 s each on 16 vCPUs (AMD EPYC, Intel Xeon).", "ωB97X-D3(BJ) saddle search and vibrations, and single points in four functionals, in PySCF (11 atoms): 4,690 s on 8 vCPUs (AMD EPYC).", "ωB97X-D3(BJ) relaxation of a complex, its vibrations, and single points in four functionals, in PySCF (11 atoms): 3,276 s on 8 vCPUs (AMD EPYC).", "CCSD(T) in PySCF, with no result as it passed its time limit: 24,004 s on 32 vCPUs (Intel Xeon).", "CCSD(T) in a triple-zeta basis, and MP2 in that and a quadruple-zeta one, in PySCF (11 atoms): 12,907 s on 60 vCPUs (Intel Xeon).", "CCSD(T) in a triple-zeta basis, and MP2 in that and a quadruple-zeta one, in PySCF (8 atoms): 6,129 s on 16 vCPUs (AMD EPYC).", "CCSD(T) in a triple-zeta basis, and MP2 in that and a quadruple-zeta one, in PySCF, 2 runs (2 to 3 atoms): 4 to 5 s each on 4 vCPUs (AMD EPYC).", "CCSD(T) in a triple-zeta basis, and MP2 in that and a quadruple-zeta one, in PySCF (9 atoms): 10,153 s on 32 vCPUs (AMD EPYC)."]}